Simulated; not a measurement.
{"formula": "La(SO4)(OH)", "space_group": "P2_1/c", "property": "a calculation that gave no result", "of": {"calculation": "Bader's analysis"}, "method": {"name": "Bader's analysis, for the crystal as relaxed in r²SCAN", "program": "dft"}, "notes": ["The remaining notes are on the crystal's structure and ground state.", "The gap in r²SCAN is typically 20 to 30% too narrow, by our tests."], "structure": {"cell": {"a": 4.555, "b": 12.678, "c": 7.185, "beta": 111.21}, "sites": [["La", "4e", 0.1601, 0.0666, 0.3018], ["H", "4e", 0.2101, 0.6537, 0.968], ["S", "4e", 0.4004, 0.144, 0.8858], ["O", "4e", 0.1958, 0.0696, 0.9483], ["O", "4e", 0.225, 0.2424, 0.8151], ["O", "4e", 0.2364, 0.5865, 0.037], ["O", "4e", 0.3119, 0.665, 0.4427], ["O", "4e", 0.4677, 0.094, 0.7198]], "relaxed_in": "r²SCAN", "starting_structure": "a guess, made by putting other elements into another crystal's structure, and relaxing or resizing it with learned potentials"}, "ground_state": {"method": "r²SCAN", "program": "dft", "energy_above_hull_meV_per_atom": 0, "magnetic_order": "none"}, "notes_on_the_results": {"notes": ["The DFT code has no result, since this run didn't finish."]}, "run_times": {"this_calculation": ["r²SCAN single point with Bader charges, stopped by an error, 3 runs (32 atoms, 96 k-points): 89 s to 2.1 min each on 16 vCPUs (Intel Xeon), summing to 5.1 min."]}}